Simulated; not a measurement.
{"formula": "Ce2CmO6", "space_group": "P-3m1", "property": "magnetic ground state among collinear orders", "method": {"name": "r²SCAN", "program": "dft", "known_error": "On compounds of Ce, Yb and the actinides in our tests, it told rightly whether a magnet has a net moment or is an antiferromagnet in 29 of 41, and gave moments to 30 of 43 that have no magnetic order."}, "notes": ["The moments are spins alone, and a site's is that within a sphere whose radius is about 0.4 of its atom's shortest bond.", "A label such as O1 counts that element's sites, in the structure's order.", "The values with spin–orbit coupling rest on a further run, with no atom moved and the spins started along c. All the others leave it out.", "The polarisation is averaged over about 0.1 eV.", "Nearly all the compounds of Cm from which the hull is built are copies of like elements' compounds, so a missing competing phase is likelier than usual.", "r²SCAN leaves the 4f electron of trivalent Ce at the Fermi level, which can make an insulator a metal. A partly filled 4f shell has several states in r²SCAN, and a calculation can end in one that is up to 0.1 eV per atom above the lowest.", "Without a U, r²SCAN can turn an insulating oxide or halide with moments into a metal.", "r²SCAN can choose the wrong magnetic order in a metal."], "caution": "Some of these results are doubtful; see the notes after them.", "values": {"magnetic_order": "ferromagnetic", "kind_of_order_is_decided_in_this_method": false, "net_moment_μB_per_formula_unit": 6.0, "magnetisation_T": 0.58, "site_moments_μB": {"Cm": 5.87, "O1": -0.03, "O2": -0.14}, "spin_polarisation_at_fermi_level_percent": 100, "whole_band_gap_of_the_insulating_spin_eV": 2.38, "with_spin_orbit": {"sizes_of_spin_moments_μB": {"Cm": 5.6}, "net_spin_moment_μB_per_formula_unit": 5.81}, "without_it_on_the_same_k_points": {"sizes_of_spin_moments_μB": {"Cm": 5.87}, "net_spin_moment_μB_per_formula_unit": 6.0}, "list_of_orders": [{"order": "parallel spins", "energy_meV_per_magnetic_atom": 0}, {"order": "spins opposed in none of the Cm–Cm pairs at 3.84 Å, none at 6.64 Å and all at 9.42 Å", "energy_meV_per_magnetic_atom": 0.1}, {"order": "spins opposed in 2/3 of the Cm–Cm pairs at 3.84 Å, 2/3 at 6.64 Å and all at 9.42 Å", "energy_meV_per_magnetic_atom": 10.5}, {"order": "spins opposed in 2/3 of the Cm–Cm pairs at 3.84 Å, 2/3 at 6.64 Å and none at 9.42 Å", "energy_meV_per_magnetic_atom": 10.5}]}, "structure": {"cell": {"a": 3.835, "c": 9.417}, "sites": [["Ce", "2d", "1/3", "2/3", 0.3329], ["Cm", "1a", 0, 0, 0], ["O", "2c", 0, 0, 0.2493], ["O", "2d", "1/3", "2/3", 0.0812], ["O", "2d", "1/3", "2/3", 0.5834]], "relaxed_in": "r²SCAN", "starting_structure": "a guess, made by putting other elements into another crystal's structure, with its cell estimated from like compounds, by learned potentials and a fit to DFT's volumes"}, "ground_state": {"method": "r²SCAN", "program": "dft", "energy_above_hull_meV_per_atom": 6}, "notes_on_the_results": {"notes": ["By their coarse meshes of k-points, the list's energies can be several meV off.", "The magnetic order is undecided, since the lowest states are too close to rank with confidence. One of them has opposed spins and no net moment, and the values are for another.", "This is the lowest state found from six collinear starts. The list's distances and energies, per Cm, are from rougher runs with fewer k-points, on the structure relaxed from parallel spins. With the full k-points, and relaxed only where that promised a gain, the best other state lies 0.1 meV per Cm higher. The list leaves out further states, from +11.5 up.", "It is a half-metal, with its gap in the minority spin."]}}